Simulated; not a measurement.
{"material": "F-43m InP(111)B on R-3m Bi₂Te₂S(0001)", "family": "junctions of semiconductors and insulators", "design": {"substrate": "Bi2Te2S", "film": "InP", "fit": 1}, "method": "One abrupt interface between two stoichiometric slabs in vacuum, at 0 K, with the film strained to the substrate. Indices are on the axes of each space group's standard setting. Each crystal was relaxed beforehand in r²SCAN+rVV10 in VASP. The learned potential PET-MAD ranked its faces and endings, and with D3 chose the arrangement, and but for magnetic metals and some other magnets set the film's thinning and inner displacements and each slab's far face, which DFT holds as they are. r²SCAN+rVV10 in our DFT code (PAW, 480 eV, dipole correction) relaxed up to 6 Å on each side of the interface, and the same atoms of each slab alone, for up to three pairs of endings. The values are those of the pair with the highest work of separation less the cost of its two cuts, which is the potential's less what the bare slabs gain in DFT. Band edges are those of the unstrained bulk crystals in HSE06, plus any spin–orbit shift, lined up by the atoms' potentials in each slab's middle, and followed to the interface along any field there. The spin–orbit shifts of Bi₂Te₂S are HSE06's own, on that build. They're how far the whole zone's edges move, against the mean potential, when the coupling is turned on. The spin–orbit shifts of InP are from r²SCAN in VASP.", "check_against_measurements": {"summary": "The valence offsets were compared with published measurements on 103 pairs, whatever face was measured, and the conduction offsets on 40, many of them derived from measured gaps. They were 0.91 and 0.93 eV off (root mean square). Half of the valence offsets were within 0.38 eV, but 19 missed by over 1 eV, and the worst by 3.9 eV. Sorted afterwards, those with a face that is said to be made neutral by a partly filled plane, or with a warning of a field, did no better than predicting no change, and those with a gap of over 6 eV were about 1.2 eV off. The work and the dipole are unchecked. About a fifth of the library was added after this comparison: most of its magnets, ordered alloys and semimetals, every crystal of over 24 atoms, and those with Pr, Nd or a noble gas.", "properties": {"valence offset": {"bar": "missed, with a mean error in a change of 0.92 eV, against a bar of 0.35 and 1.76 for predicting no change", "least_change_taken_as_resolved": "0.95 eV"}, "conduction offset": {"bar": "missed, with a mean error in a change of 0.70 eV, against a bar of 0.35 and 1.42 for predicting no change", "least_change_taken_as_resolved": "0.95 eV"}}}, "known_limit": "Our DFT code often warns that a k-mesh, which is shifted off Γ, lacks the crystal's symmetry. For 107 bulk crystals with that warning, the HSE06 gaps were within 0.1 eV of VASP's. Its effect on the slabs is untested.", "warnings": ["Nothing tests how far the two crystals would react in time, or whether this interface could be grown. Other faces, endings or oxygen contents can give very different values."], "caution": "Some of these results are doubtful; see the notes after them.", "substrate": {"formula": "Bi2Te2S", "space_group": "R-3m", "lattice_lengths_A": [4.259, 4.259, 30.581], "face": "(0001)", "cells_in_the_ending": 1, "outer_planes_before_relaxing": "Te, Bi at 1.8 Å", "on_the_relaxed_bare_face": "each element's outermost atom lies at a depth of 0.0 Å for Te, 1.8 Å for Bi and 3.5 Å for S", "hse06_gap_eV": 0.14, "r2scan_rvv10_gap_without_spin_orbit_coupling_eV": 0.61, "spin_orbit_coupling_included": true, "bare_ionisation_energy_eV": 5.33, "bare_electron_affinity_eV": 5.19}, "film": {"formula": "InP", "space_group": "F-43m", "lattice_lengths_A": [5.886, 5.886, 5.886], "face": "(111)B", "cells_in_the_ending": 4, "outer_planes_before_relaxing": "In, P₄ at 2.5 Å", "on_the_relaxed_bare_face": "each element's outermost atom lies at a depth of 0.0 Å for In and 1.0 Å for P", "note": "The lattice lengths are the unstrained crystal's, and the bare levels the strained film's.", "hse06_gap_eV": 1.38, "r2scan_rvv10_gap_without_spin_orbit_coupling_eV": 1.06, "spin_orbit_coupling_included": true, "bare_ionisation_energy_eV": 5.21, "bare_electron_affinity_eV": 3.82}, "fit": "4 cells of InP(111)B on 4 of Bi₂Te₂S(0001), with [01-1] along [1-210], in 62.8 Å² and 116 atoms; the film is strained by +2.3% and +2.3% in the plane and −1.4% along its normal", "values": {"valence_offset_eV": null, "conduction_offset_eV": null, "work_of_separation_J_per_m2": 0.37, "shortest_distance_across_A": 3.28, "interface_dipole_eV": null, "alignment": null}, "standard_errors": {}, "definitions": {"valence_offset_eV": "The film's valence edge less the substrate's.", "conduction_offset_eV": "The film's conduction edge less the substrate's.", "work_of_separation_J_per_m2": "The energy to part the interface into two relaxed slabs, with the film still strained.", "shortest_distance_across_A": "The shortest distance between an atom of the substrate and one of the film.", "interface_dipole_eV": "How far joining raises the film's levels against the substrate's, from where a common vacuum level puts them."}, "search": ["the learned potential PET-MAD, with D3's dispersion, relaxed 32 placings of 2 pairs of endings, and has a work of separation of 0.40 J/m² for this one", "Bi₂Te₂S ends, before relaxing and in one cell of its face, in Te, Bi at 1.8 Å", "InP(111)B is made neutral by a partly filled outer plane, and ends, before relaxing and in 4 cells of its face, in In, P₄ at 2.5 Å"], "other_endings": null, "bonding": "shortest distance across 3.28 Å (In–Te, the film's atom first); contacts within 1.17 times their covalent radii and 0.7 Å of both atoms' shortest: In–Te 1.6 per nm² at 3.28 Å", "structure": {"cell_A": [[8.518, 0.0, 0.0], [-4.259, 7.377, 0.0], [0.0, 0.0, 64.8]], "symbols": "Te Bi S Bi Te Te Bi S Bi Te Te Bi S Bi Te Te Bi S Bi Te Te Bi S Bi Te Te Bi S Bi Te Te Bi S Bi Te Te Bi S Bi Te Te Bi S Bi Te Te Bi S Bi Te Te Bi S Bi Te Te Bi S Bi Te In In In P P P P In In In In P P P P In In In In P P P P In In In In P P P P In In In In P P P P In In In In P P P P In In In In P P P P In", "substrate_atoms": 60, "positions_from_the_learned_potential_A": [[2.14, 3.69, 6.84], [2.13, 1.24, 8.61], [0.0, 2.46, 10.36], [2.13, 3.69, 12.08], [2.13, 1.23, 13.86], [-0.0, 2.46, 17.04], [0.0, 0.0, 18.81], [2.13, 1.23, 20.54], [-0.0, 2.46, 22.28], [0.0, 0.0, 24.05], [2.13, 1.23, 27.23], [0.0, 2.46, 29.01], [8.48, 0.02, 30.74], [2.12, 1.22, 32.51], [-0.03, 2.44, 34.25], [4.27, 0.0, 6.84], [0.01, 4.92, 8.61], [-2.12, 6.15, 10.36], [-0.0, 7.38, 12.08], [0.0, 4.92, 13.86], [-2.13, 6.15, 17.04], [-2.13, 3.69, 18.81], [-0.0, 4.92, 20.54], [-2.13, 6.15, 22.28], [-2.13, 3.69, 24.05], [-0.0, 4.92, 27.23], [-2.13, 6.15, 29.01], [6.39, 3.65, 30.74], [-0.01, 4.92, 32.51], [-2.13, 6.15, 34.28], [-2.12, 3.69, 6.84], [6.39, 1.24, 8.61], [4.26, 2.46, 10.36], [6.39, 3.69, 12.08], [6.39, 1.23, 13.86], [4.26, 2.46, 17.04], [4.26, 0.0, 18.81], [6.39, 1.23, 20.54], [4.26, 2.46, 22.28], [4.26, 0.0, 24.05], [6.39, 1.23, 27.23], [4.26, 2.46, 29.01], [4.28, 0.01, 30.73], [6.38, 1.24, 32.35], [4.27, 2.45, 34.25], [0.01, 0.0, 6.84], [4.26, 4.92, 8.61], [2.13, 6.15, 10.36], [4.26, 7.38, 12.08], [4.26, 4.92, 13.86], [2.13, 6.15, 17.04], [2.13, 3.69, 18.81], [4.26, 4.92, 20.54], [2.13, 6.15, 22.28], [2.13, 3.69, 24.05], [4.26, 4.92, 27.23], [2.13, 6.15, 29.01], [2.13, 3.69, 30.72], [4.25, 4.92, 32.51], [2.12, 6.17, 34.24], [-2.15, 6.02, 57.96], [4.39, 2.6, 57.96], [-0.17, 2.6, 57.96], [6.37, 1.04, 57.86], [0.19, 5.09, 57.86], [4.03, 5.09, 57.86], [2.11, 1.28, 57.8], [-0.01, 4.98, 55.27], [6.37, 1.26, 55.27], [2.11, 1.28, 55.19], [4.22, 4.98, 55.26], [-0.03, 0.05, 54.44], [2.11, 3.74, 54.44], [-2.15, 3.74, 54.44], [4.24, 0.05, 54.44], [2.1, 3.73, 51.89], [-0.03, 0.05, 51.89], [4.23, 0.05, 51.89], [-2.15, 3.73, 51.89], [-2.16, 6.19, 51.09], [4.23, 2.5, 51.09], [-0.03, 2.5, 51.09], [2.1, 6.19, 51.09], [4.23, 2.5, 48.53], [-2.15, 6.19, 48.53], [2.1, 6.19, 48.53], [-0.03, 2.5, 48.53], [-0.03, 4.96, 47.73], [6.36, 1.27, 47.73], [2.1, 1.27, 47.73], [4.23, 4.96, 47.73], [6.36, 1.27, 45.18], [-0.03, 4.96, 45.18], [4.23, 4.96, 45.18], [2.1, 1.27, 45.18], [2.1, 3.73, 44.38], [-0.03, 0.05, 44.38], [4.23, 0.05, 44.38], [-2.16, 3.73, 44.38], [-0.03, 0.05, 41.83], [2.1, 3.73, 41.83], [-2.15, 3.73, 41.83], [4.23, 0.05, 41.83], [4.24, 2.5, 41.11], [-2.15, 6.19, 40.87], [2.1, 6.2, 41.11], [-0.03, 2.5, 41.11], [-2.15, 6.2, 38.17], [4.36, 2.43, 38.57], [-0.15, 2.43, 38.57], [2.11, 6.32, 38.57], [6.36, 1.27, 37.51], [0.11, 4.88, 37.69], [4.1, 4.88, 37.69], [2.11, 1.44, 37.69], [2.11, 3.73, 36.27]], "relaxed_positions_A": [[2.14, 3.69, 6.84], [2.13, 1.24, 8.61], [0.0, 2.46, 10.36], [2.13, 3.69, 12.08], [2.13, 1.23, 13.86], [0.0, 2.46, 17.04], [0.0, 0.0, 18.81], [2.13, 1.23, 20.54], [0.0, 2.46, 22.28], [0.0, 0.0, 24.05], [2.13, 1.23, 27.23], [0.0, 2.46, 29.01], [8.49, 0.02, 30.74], [2.12, 1.24, 32.51], [-0.05, 2.45, 34.26], [4.27, 0.0, 6.84], [0.01, 4.92, 8.61], [-2.12, 6.15, 10.36], [0.0, 7.38, 12.08], [0.0, 4.92, 13.86], [-2.13, 6.15, 17.04], [-2.13, 3.69, 18.81], [0.0, 4.92, 20.54], [-2.13, 6.15, 22.28], [-2.13, 3.69, 24.05], [0.0, 4.92, 27.23], [-2.13, 6.15, 29.01], [6.38, 3.67, 30.74], [0.0, 4.92, 32.51], [-2.14, 6.15, 34.28], [-2.12, 3.69, 6.84], [6.39, 1.24, 8.61], [4.26, 2.46, 10.36], [6.39, 3.69, 12.08], [6.39, 1.23, 13.86], [4.26, 2.46, 17.04], [4.26, 0.0, 18.81], [6.39, 1.23, 20.54], [4.26, 2.46, 22.28], [4.26, 0.0, 24.05], [6.39, 1.23, 27.23], [4.26, 2.46, 29.01], [4.28, 0.02, 30.74], [6.39, 1.24, 32.36], [4.28, 2.45, 34.26], [0.01, 0.0, 6.84], [4.26, 4.92, 8.61], [2.13, 6.15, 10.36], [4.26, 7.38, 12.08], [4.26, 4.92, 13.86], [2.13, 6.15, 17.04], [2.13, 3.69, 18.81], [4.26, 4.92, 20.54], [2.13, 6.15, 22.28], [2.13, 3.69, 24.05], [4.26, 4.92, 27.23], [2.13, 6.15, 29.01], [2.12, 3.69, 30.74], [4.25, 4.92, 32.51], [2.12, 6.2, 34.25], [-2.15, 6.01, 57.99], [4.39, 2.6, 57.99], [-0.17, 2.59, 57.99], [6.37, 1.04, 57.89], [0.19, 5.08, 57.89], [4.03, 5.09, 57.89], [2.11, 1.27, 57.83], [-0.01, 4.97, 55.3], [6.37, 1.26, 55.3], [2.11, 1.27, 55.22], [4.22, 4.97, 55.3], [-0.03, 0.04, 54.47], [2.11, 3.74, 54.47], [-2.15, 3.73, 54.47], [4.24, 0.04, 54.47], [2.1, 3.73, 51.92], [-0.03, 0.04, 51.92], [4.23, 0.04, 51.92], [-2.15, 3.73, 51.92], [-2.16, 6.19, 51.12], [4.23, 2.5, 51.12], [-0.03, 2.5, 51.12], [2.1, 6.19, 51.12], [4.23, 2.5, 48.57], [-2.15, 6.19, 48.57], [2.1, 6.19, 48.57], [-0.03, 2.5, 48.57], [-0.03, 4.96, 47.77], [6.36, 1.27, 47.77], [2.1, 1.27, 47.77], [4.23, 4.96, 47.77], [6.36, 1.27, 45.21], [-0.03, 4.96, 45.21], [4.23, 4.96, 45.21], [2.1, 1.27, 45.21], [2.1, 3.73, 44.41], [-0.03, 0.04, 44.41], [4.23, 0.04, 44.41], [-2.16, 3.73, 44.41], [-0.03, 0.04, 41.86], [2.1, 3.73, 41.86], [-2.15, 3.73, 41.86], [4.23, 0.04, 41.86], [4.24, 2.49, 41.14], [-2.15, 6.18, 40.88], [2.1, 6.19, 41.13], [-0.03, 2.5, 41.13], [-2.14, 6.18, 38.18], [4.39, 2.41, 38.61], [-0.16, 2.41, 38.6], [2.11, 6.35, 38.6], [6.37, 1.27, 37.47], [0.13, 4.87, 37.71], [4.11, 4.88, 37.72], [2.11, 1.42, 37.72], [2.13, 3.71, 36.39]], "largest_force_eV_per_A": 0.022}, "notes_on_the_results": {"warnings": ["Spin–orbit coupling may close or invert Bi₂Te₂S's gap, so its edges may be out by a few tenths of an eV.", "InP's bare levels, and so the dipole, are those of its partly filled plane, and may be far from a real surface's. So may the line-up, where the crystals hardly bond.", "The joined cell has rearranged, moving an atom of In in InP by 2.7 Å, and another search could end elsewhere.", "Alone, the slab of InP has rearranged, moving an atom of In by 2.8 Å, much as in the joined cell. Its bare levels are that slab's, and the work is measured against it.", "The comparison with measurements had no search of the whole zone, and took every spin–orbit shift from r²SCAN, so it doesn't test how the edges of Bi₂Te₂S are found here."], "why_null": "Values of valence_offset_eV, conduction_offset_eV, interface_dipole_eV, alignment and other_endings that aren't known to be sound are left out."}, "run_times": ["structure search with the learned potential PET-MAD and D3 (116 atoms): 212 s on 16 vCPUs (Intel Xeon).", "r²SCAN+rVV10 potentials and edges of a bulk crystal in our DFT code, 2 runs (2 to 5 atoms): 13 to 14 s each on 16 vCPUs (AMD EPYC, Intel Xeon).", "HSE06 band edges of a bulk crystal in our DFT code, 2 runs (2 to 5 atoms): 16 to 19 s each on 16 vCPUs (AMD EPYC, Intel Xeon).", "r²SCAN+rVV10 relaxation of a slab in our DFT code, 5 runs (56 to 116 atoms): 47 to 260 s each on 16 vCPUs (AMD EPYC).", "r²SCAN+rVV10 single point of a slab in our DFT code, 5 runs (56 to 116 atoms): 46 to 316 s each on 16 vCPUs (AMD EPYC).", "HSE06 band edges of Bi₂Te₂S, at listed points and over the zone, in our DFT code (5 atoms): 21 s on 16 vCPUs (Intel Xeon).", "HSE06 band edges of Bi₂Te₂S over the zone, without and with spin–orbit coupling, each started from r²SCAN, in our DFT code (5 atoms): 418 s on 16 vCPUs (Intel Xeon).", "HSE06 band edges of InP, at listed points and over the zone, in our DFT code (2 atoms): 7 s on 16 vCPUs (AMD EPYC)."]}